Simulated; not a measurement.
{"material": "P-4m2 Ga₂AsP(001) [zincblende (100)] on Cm InGa₃N₄(010) [wurtzite (11-20)]", "family": "junctions of semiconductors and insulators", "design": {"substrate": "InGa3N4", "film": "Ga2AsP", "fit": 1}, "method": "One abrupt interface between two stoichiometric slabs in vacuum, at 0 K, with the film strained to the substrate. Indices are on the axes of each space group's standard setting. Each crystal was relaxed beforehand in r²SCAN+rVV10 in VASP. The learned potential PET-MAD ranked its faces and endings, and with D3 chose the arrangement, and but for magnetic metals and some other magnets set the film's thinning and inner displacements and each slab's far face, which DFT holds as they are. r²SCAN+rVV10 in our DFT code (PAW, 480 eV, dipole correction) relaxed up to 6 Å on each side of the interface, and the same atoms of each slab alone, for up to three pairs of endings. The values are those of the pair with the highest work of separation less the cost of its two cuts, which is the potential's less what the bare slabs gain in DFT. A further search with PET-MAD and D3 then tried Ga₂AsP(001) with endings that keep alternate atoms of a plane, as on a chessboard. Its best pair of endings was relaxed in the same way, with its next if that was within 0.5 J/m², unless the potential put them over 1.5 J/m² behind the first search's best. They're ranked against single points of the first search's leading pair on that build, whose relaxed bare substrate they use where they share it. In that ranking the cuts' costs are from the bare slabs' DFT energies. Any lead of under 0.4 J/m² then counts as a tie, as does one against a further pair that rests on the cost of a slab whose two faces are unlike. Band edges are those of the unstrained bulk crystals in HSE06, plus any spin–orbit shift, lined up by the atoms' potentials in each slab's middle, and followed to the interface along any field there. The spin–orbit shifts of InGa₃N₄ and Ga₂AsP are from r²SCAN in VASP.", "check_against_measurements": {"summary": "The valence offsets were compared with published measurements on 103 pairs, whatever face was measured, and the conduction offsets on 40, many of them derived from measured gaps. They were 0.91 and 0.93 eV off (root mean square). Half of the valence offsets were within 0.38 eV, but 19 missed by over 1 eV, and the worst by 3.9 eV. Sorted afterwards, those with a face that is said to be made neutral by a partly filled plane, or with a warning of a field, did no better than predicting no change, and those with a gap of over 6 eV were about 1.2 eV off. The work and the dipole are unchecked. About a fifth of the library was added after this comparison: most of its magnets, ordered alloys and semimetals, every crystal of over 24 atoms, and those with Pr, Nd or a noble gas.", "properties": {"valence offset": {"bar": "missed, with a mean error in a change of 0.92 eV, against a bar of 0.35 and 1.76 for predicting no change", "least_change_taken_as_resolved": "0.95 eV"}, "conduction offset": {"bar": "missed, with a mean error in a change of 0.70 eV, against a bar of 0.35 and 1.42 for predicting no change", "least_change_taken_as_resolved": "0.95 eV"}}}, "known_limit": "Our DFT code often warns that a k-mesh, which is shifted off Γ, lacks the crystal's symmetry. For 107 bulk crystals with that warning, the HSE06 gaps were within 0.1 eV of VASP's. Its effect on the slabs is untested.", "warnings": ["Under this face, Ga₂AsP's ordered cell has planes with unlike shares of As and P, where a random alloy's are alike. So its bare levels and the values belong to this ordering and ending, and needn't be the alloy's.", "InGa₃N₄ is a small ordered cell, which stands for a crystal whose mixed atoms are usually disordered. Its gap and band edges may differ from a random one's by a few tenths of an eV.", "Ga₂AsP is a small ordered cell, which stands for a crystal whose mixed atoms are usually disordered. Its gap and band edges may differ from a random one's by a few tenths of an eV.", "Nothing tests how far the two crystals would react in time, or whether this interface could be grown. Other faces, endings or oxygen contents can give very different values."], "caution": "Some of these results are doubtful; see the notes after them.", "substrate": {"formula": "InGa3N4", "space_group": "Cm", "lattice_lengths_A": [12.058, 3.263, 5.677], "face": "(010)", "cells_in_the_ending": 1, "outer_planes_before_relaxing": "InGa₃N₄, InGa₃N₄ at 1.6 Å", "on_the_relaxed_bare_face": "each element's outermost atom lies at a depth of 0.0 Å for N, 0.1 Å for In and 0.4 Å for Ga", "hse06_gap_eV": 2.19, "r2scan_rvv10_gap_without_spin_orbit_coupling_eV": 1.36, "spin_orbit_coupling_included": true, "bare_ionisation_energy_eV": 6.17, "bare_electron_affinity_eV": 3.99}, "film": {"formula": "Ga2AsP", "space_group": "P-4m2", "lattice_lengths_A": [3.912, 3.912, 5.561], "face": "(001)", "cells_in_the_ending": 2, "outer_planes_before_relaxing": "Ga, P₂ at 1.3 Å, Ga₂ at 2.7 Å", "on_the_relaxed_bare_face": "each element's outermost atom lies at a depth of 0.0 Å for Ga, 0.2 Å for P and 3.1 Å for As", "note": "The lattice lengths are the unstrained crystal's, and the bare levels the strained film's.", "hse06_gap_eV": 1.76, "r2scan_rvv10_gap_without_spin_orbit_coupling_eV": 1.45, "spin_orbit_coupling_included": true, "bare_ionisation_energy_eV": 5.07, "bare_electron_affinity_eV": 3.31}, "fit": "4 cells of Ga₂AsP(001) on 1 of InGa₃N₄(010), with [1-10] along [001], in 60.5 Å² and 176 atoms; the film is strained by +2.6% and −3.6% in the plane and +0.7% along its normal", "values": {"valence_offset_eV": 0.71, "conduction_offset_eV": 0.29, "work_of_separation_J_per_m2": 1.77, "shortest_distance_across_A": 1.9, "interface_dipole_eV": -0.39, "alignment": "staggered (type II), with the lower conduction edge in InGa₃N₄ and the higher valence edge in Ga₂AsP"}, "standard_errors": {"work_of_separation_J_per_m2": 0.11, "valence_offset_eV": 0.23, "conduction_offset_eV": 0.23, "interface_dipole_eV": 0.87, "shortest_distance_across_A": 0.06}, "definitions": {"valence_offset_eV": "The film's valence edge less the substrate's.", "conduction_offset_eV": "The film's conduction edge less the substrate's.", "work_of_separation_J_per_m2": "The energy to part the interface into two relaxed slabs, with the film still strained.", "shortest_distance_across_A": "The shortest distance between an atom of the substrate and one of the film.", "interface_dipole_eV": "How far joining raises the film's levels against the substrate's, from where a common vacuum level puts them.", "standard_errors": "Rough allowances for tied endings, a field in a slab, charge in r²SCAN's bands or a semimetal's gap on the k-mesh. They aren't statistical, and leave out the method's own error."}, "search": ["the learned potential PET-MAD, with D3's dispersion, relaxed 32 placings of 2 pairs of endings in its first search and 32 more in its further one, and has a work of separation of 1.72 J/m² for the reported placing", "InGa₃N₄ ends, before relaxing and in one cell of its face, in InGa₃N₄, InGa₃N₄ at 1.6 Å", "Ga₂AsP(001) is made neutral by a partly filled outer plane, and ends, before relaxing and in 2 cells of its face, in Ga, P₂ at 1.3 Å, Ga₂ at 2.7 Å", "InGa₃N₄'s indices are on its ordered cell's axes, and its (010) is the (11-20) face of its parent wurtzite", "Ga₂AsP's indices are on its ordered cell's axes, and its (001) is the (100) face of its parent zincblende"], "other_endings": null, "bonding": "shortest distance across 1.90 Å (Ga–N, the film's atom first); contacts within 1.17 times their covalent radii and 0.7 Å of both atoms' shortest: Ga–N 3.3 per nm² at 1.90 Å, P–Ga 5.0 per nm² at 2.46–2.56 Å, P–In 1.7 per nm² at 2.57 Å", "structure": {"cell_A": [[5.677, 0.0, 0.0], [0.051, 10.665, 0.0], [0.0, 0.0, 57.6]], "symbols": "In Ga Ga Ga N N N N In Ga Ga Ga N N N N In Ga Ga Ga N N N N In Ga Ga Ga N N N N In Ga Ga Ga N N N N In Ga Ga Ga N N N N In Ga Ga Ga N N N N In Ga Ga Ga N N N N In Ga Ga Ga N N N N In Ga Ga Ga N N N N In Ga Ga Ga N N N N In Ga Ga Ga N N N N In Ga Ga Ga N N N N In Ga Ga Ga N N N N Ga As As Ga Ga P P Ga Ga As As Ga Ga P P Ga Ga As As Ga Ga P P Ga Ga As As Ga Ga P P Ga Ga As As Ga Ga P P Ga Ga As As Ga Ga P P Ga Ga As As Ga Ga P P Ga Ga As As Ga Ga P P Ga", "substrate_atoms": 112, "positions_from_the_learned_potential_A": [[2.76, 5.26, 7.24], [1.18, 2.55, 7.54], [2.64, 10.59, 7.51], [1.16, 7.87, 7.59], [2.9, 3.23, 7.3], [0.99, 0.77, 7.09], [2.8, 8.75, 7.43], [0.87, 6.09, 7.25], [5.63, 0.02, 8.76], [3.83, 8.04, 8.9], [5.7, 5.36, 8.83], [3.82, 2.66, 8.88], [5.69, 8.57, 8.96], [3.92, 6.1, 8.79], [0.02, 3.35, 8.89], [3.65, 0.7, 8.9], [2.88, 5.35, 10.49], [0.97, 2.7, 10.56], [2.79, 0.01, 10.55], [0.98, 7.96, 10.57], [2.87, 3.22, 10.54], [1.02, 0.77, 10.47], [2.85, 8.67, 10.55], [0.86, 6.0, 10.51], [0.0, 0.0, 12.15], [3.82, 8.04, 12.15], [5.67, 5.35, 12.15], [3.78, 2.62, 12.15], [0.04, 8.54, 12.15], [3.91, 6.12, 12.15], [5.66, 3.35, 12.15], [3.67, 0.67, 12.15], [2.87, 5.33, 13.78], [0.95, 2.71, 13.78], [2.81, 0.02, 13.78], [0.97, 7.96, 13.78], [2.86, 3.21, 13.78], [1.05, 0.78, 13.78], [2.85, 8.68, 13.78], [0.86, 6.0, 13.78], [0.0, 0.0, 15.41], [3.82, 8.04, 15.41], [5.67, 5.35, 15.41], [3.78, 2.62, 15.41], [0.04, 8.54, 15.41], [3.91, 6.12, 15.41], [5.66, 3.35, 15.41], [3.67, 0.67, 15.41], [2.87, 5.33, 17.05], [0.95, 2.71, 17.05], [2.81, 0.02, 17.05], [0.97, 7.96, 17.05], [2.86, 3.21, 17.05], [1.05, 0.78, 17.05], [2.85, 8.68, 17.05], [0.86, 6.0, 17.05], [0.0, 0.0, 18.68], [3.82, 8.04, 18.68], [5.67, 5.35, 18.68], [3.78, 2.62, 18.68], [0.04, 8.54, 18.68], [3.91, 6.12, 18.68], [5.66, 3.35, 18.68], [3.67, 0.67, 18.68], [2.87, 5.33, 20.31], [0.95, 2.71, 20.31], [2.81, 0.02, 20.31], [0.97, 7.96, 20.31], [2.86, 3.21, 20.31], [1.05, 0.78, 20.31], [2.85, 8.68, 20.31], [0.86, 6.0, 20.31], [0.0, 0.0, 21.94], [3.82, 8.04, 21.94], [5.67, 5.35, 21.94], [3.78, 2.62, 21.94], [0.04, 8.54, 21.94], [3.91, 6.12, 21.94], [5.66, 3.35, 21.94], [3.67, 0.67, 21.94], [2.87, 5.33, 23.57], [0.95, 2.71, 23.57], [2.81, 0.02, 23.57], [0.97, 7.96, 23.57], [2.86, 3.21, 23.57], [1.05, 0.78, 23.57], [2.85, 8.68, 23.57], [0.86, 6.0, 23.57], [5.68, 0.01, 25.22], [3.83, 8.06, 25.2], [5.66, 5.35, 25.19], [3.79, 2.64, 25.19], [0.04, 8.56, 25.15], [3.89, 6.12, 25.24], [5.66, 3.35, 25.15], [3.66, 0.68, 25.22], [2.8, 5.35, 26.85], [0.95, 2.73, 26.81], [2.78, 0.02, 26.82], [0.98, 8.01, 26.8], [2.84, 3.22, 26.83], [1.02, 0.8, 26.89], [2.86, 8.68, 26.85], [0.81, 6.06, 26.83], [5.62, 0.0, 28.53], [3.95, 8.01, 28.41], [5.57, 5.33, 28.37], [3.91, 2.66, 28.37], [5.71, 8.62, 28.29], [3.76, 6.07, 28.64], [5.61, 3.46, 28.23], [3.59, 0.74, 28.49], [5.04, 2.1, 50.51], [3.42, 5.86, 50.4], [1.01, 3.68, 50.4], [2.2, 2.1, 48.88], [5.05, 4.77, 48.85], [0.8, 6.1, 47.49], [3.63, 3.42, 47.49], [2.21, 4.76, 46.14], [5.04, 2.09, 46.14], [3.63, 6.09, 44.7], [0.78, 3.43, 44.7], [2.19, 2.09, 43.24], [5.05, 4.76, 43.24], [0.8, 6.09, 41.9], [3.62, 3.43, 41.9], [2.21, 4.76, 40.54], [5.04, 2.09, 40.54], [3.63, 6.09, 39.1], [0.78, 3.43, 39.1], [2.19, 2.09, 37.64], [5.05, 4.76, 37.64], [0.8, 6.09, 36.3], [3.62, 3.43, 36.3], [2.25, 4.8, 34.94], [5.01, 2.07, 34.95], [3.64, 6.08, 33.41], [0.77, 3.46, 33.59], [2.21, 2.23, 32.15], [5.19, 4.74, 31.99], [0.72, 6.22, 30.6], [3.67, 3.35, 30.73], [2.71, 5.29, 30.01], [5.07, 7.43, 50.51], [3.39, 0.53, 50.4], [1.04, 9.01, 50.4], [2.22, 7.43, 48.88], [5.07, 10.1, 48.85], [0.77, 0.77, 47.49], [3.65, 8.75, 47.49], [2.24, 10.09, 46.14], [5.06, 7.43, 46.14], [3.61, 0.76, 44.7], [0.81, 8.76, 44.7], [2.22, 7.43, 43.24], [5.07, 10.09, 43.24], [0.77, 0.76, 41.9], [3.65, 8.76, 41.9], [2.24, 10.09, 40.54], [5.06, 7.43, 40.54], [3.61, 0.76, 39.1], [0.81, 8.76, 39.1], [2.22, 7.43, 37.64], [5.07, 10.09, 37.64], [0.77, 0.76, 36.3], [3.65, 8.76, 36.3], [2.25, 10.11, 34.95], [5.02, 7.38, 34.94], [3.62, 0.74, 33.48], [0.8, 8.75, 33.58], [2.17, 7.53, 32.05], [5.18, 10.07, 32.07], [0.69, 0.97, 30.79], [3.64, 8.77, 30.73], [2.63, 0.02, 29.97]], "relaxed_positions_A": [[2.76, 5.26, 7.24], [1.18, 2.55, 7.54], [2.64, 10.59, 7.51], [1.16, 7.87, 7.59], [2.9, 3.23, 7.3], [0.99, 0.77, 7.09], [2.8, 8.75, 7.43], [0.87, 6.09, 7.25], [5.63, 0.02, 8.76], [3.83, 8.04, 8.9], [5.7, 5.36, 8.83], [3.82, 2.66, 8.88], [5.69, 8.57, 8.96], [3.92, 6.1, 8.79], [0.02, 3.35, 8.89], [3.65, 0.7, 8.9], [2.88, 5.35, 10.49], [0.97, 2.7, 10.56], [2.79, 0.01, 10.55], [0.98, 7.96, 10.57], [2.87, 3.22, 10.54], [1.02, 0.77, 10.47], [2.85, 8.67, 10.55], [0.86, 6.0, 10.51], [0.0, 0.0, 12.15], [3.82, 8.04, 12.15], [5.67, 5.35, 12.15], [3.78, 2.62, 12.15], [0.04, 8.54, 12.15], [3.91, 6.12, 12.15], [5.66, 3.35, 12.15], [3.67, 0.67, 12.15], [2.87, 5.33, 13.78], [0.95, 2.71, 13.78], [2.81, 0.02, 13.78], [0.97, 7.96, 13.78], [2.86, 3.21, 13.78], [1.05, 0.78, 13.78], [2.85, 8.68, 13.78], [0.86, 6.0, 13.78], [0.0, 0.0, 15.41], [3.82, 8.04, 15.41], [5.67, 5.35, 15.41], [3.78, 2.62, 15.41], [0.04, 8.54, 15.41], [3.91, 6.12, 15.41], [5.66, 3.35, 15.41], [3.67, 0.67, 15.41], [2.87, 5.33, 17.05], [0.95, 2.71, 17.05], [2.81, 0.02, 17.05], [0.97, 7.96, 17.05], [2.86, 3.21, 17.05], [1.05, 0.78, 17.05], [2.85, 8.68, 17.05], [0.86, 6.0, 17.05], [0.0, 0.0, 18.68], [3.82, 8.04, 18.68], [5.67, 5.35, 18.68], [3.78, 2.62, 18.68], [0.04, 8.54, 18.68], [3.91, 6.12, 18.68], [5.66, 3.35, 18.68], [3.67, 0.67, 18.68], [2.87, 5.33, 20.31], [0.95, 2.71, 20.31], [2.81, 0.02, 20.31], [0.97, 7.96, 20.31], [2.86, 3.21, 20.31], [1.05, 0.78, 20.31], [2.85, 8.68, 20.31], [0.86, 6.0, 20.31], [0.0, 0.0, 21.94], [3.82, 8.04, 21.94], [5.67, 5.35, 21.94], [3.78, 2.62, 21.94], [0.04, 8.54, 21.94], [3.91, 6.12, 21.94], [5.66, 3.35, 21.94], [3.67, 0.67, 21.94], [2.87, 5.33, 23.57], [0.95, 2.71, 23.57], [2.81, 0.02, 23.57], [0.97, 7.96, 23.57], [2.86, 3.21, 23.57], [1.05, 0.78, 23.57], [2.85, 8.68, 23.57], [0.86, 6.0, 23.57], [5.67, 0.01, 25.22], [3.83, 8.06, 25.2], [5.66, 5.35, 25.19], [3.79, 2.64, 25.2], [0.04, 8.56, 25.15], [3.89, 6.12, 25.25], [5.66, 3.35, 25.15], [3.66, 0.68, 25.22], [2.8, 5.35, 26.86], [0.95, 2.73, 26.81], [2.77, 0.02, 26.82], [0.98, 8.01, 26.8], [2.84, 3.23, 26.82], [1.01, 0.8, 26.9], [2.86, 8.68, 26.85], [0.81, 6.06, 26.82], [5.61, 0.01, 28.53], [3.96, 8.01, 28.41], [5.56, 5.32, 28.35], [3.91, 2.66, 28.38], [5.71, 8.63, 28.29], [3.77, 6.08, 28.64], [5.61, 3.46, 28.23], [3.58, 0.74, 28.49], [5.04, 2.09, 50.53], [3.42, 5.85, 50.42], [1.01, 3.67, 50.42], [2.2, 2.09, 48.89], [5.05, 4.76, 48.87], [0.8, 6.1, 47.5], [3.63, 3.41, 47.5], [2.21, 4.75, 46.16], [5.04, 2.09, 46.16], [3.64, 6.09, 44.71], [0.79, 3.42, 44.71], [2.2, 2.09, 43.26], [5.05, 4.75, 43.26], [0.8, 6.09, 41.91], [3.62, 3.42, 41.91], [2.21, 4.75, 40.56], [5.04, 2.09, 40.56], [3.64, 6.09, 39.11], [0.79, 3.42, 39.11], [2.2, 2.09, 37.66], [5.05, 4.75, 37.66], [0.8, 6.09, 36.31], [3.62, 3.42, 36.31], [2.25, 4.79, 34.95], [5.01, 2.06, 34.97], [3.65, 6.07, 33.41], [0.77, 3.45, 33.6], [2.21, 2.22, 32.16], [5.2, 4.73, 31.99], [0.73, 6.22, 30.6], [3.66, 3.35, 30.73], [2.71, 5.28, 30.01], [5.07, 7.43, 50.53], [3.39, 0.52, 50.42], [1.04, 9.0, 50.42], [2.23, 7.42, 48.89], [5.08, 10.09, 48.87], [0.77, 0.77, 47.5], [3.65, 8.75, 47.5], [2.24, 10.09, 46.16], [5.06, 7.42, 46.16], [3.61, 0.75, 44.71], [0.81, 8.75, 44.71], [2.22, 7.42, 43.26], [5.07, 10.09, 43.26], [0.77, 0.75, 41.91], [3.65, 8.75, 41.91], [2.24, 10.09, 40.56], [5.06, 7.42, 40.56], [3.61, 0.75, 39.11], [0.81, 8.75, 39.11], [2.22, 7.42, 37.66], [5.07, 10.09, 37.66], [0.77, 0.75, 36.31], [3.65, 8.75, 36.31], [2.25, 10.1, 34.96], [5.02, 7.38, 34.95], [3.63, 0.73, 33.49], [0.8, 8.74, 33.59], [2.17, 7.51, 32.06], [5.18, 10.06, 32.06], [0.69, 0.96, 30.79], [3.64, 8.77, 30.73], [2.63, 0.02, 29.97]], "largest_force_eV_per_A": 0.01}, "notes_on_the_results": {"warnings": ["Ga₂AsP's bare levels, and so the dipole, are those of its partly filled plane, and may be far from a real surface's. So may the line-up, where the crystals hardly bond.", "Another arrangement ties with the reported one, so its values could have come first."], "why_null": "Values of other_endings that aren't known to be sound are left out."}, "run_times": ["structure search with the learned potential PET-MAD and D3 (176 atoms): 396 s on 16 vCPUs (AMD EPYC).", "r²SCAN+rVV10 potentials and edges of a bulk crystal in our DFT code, 2 runs (4 to 8 atoms): 7 to 13 s each on 16 vCPUs (AMD EPYC, Intel Xeon).", "HSE06 band edges of a bulk crystal in our DFT code, 2 runs (4 to 8 atoms): 6 to 9 s each on 16 vCPUs (AMD EPYC, Intel Xeon).", "r²SCAN+rVV10 relaxation of a slab in our DFT code, 5 runs (64 to 176 atoms): 65 to 488 s each on 16 vCPUs (AMD EPYC).", "r²SCAN+rVV10 single point of a slab in our DFT code, 5 runs (64 to 176 atoms): 27 to 274 s each on 16 vCPUs (AMD EPYC, Intel Xeon).", "structure search with the learned potential PET-MAD and D3 (176 atoms): 386 s on 16 vCPUs (AMD EPYC).", "r²SCAN+rVV10 single point of a slab in our DFT code, 3 runs (176 atoms): 108 to 402 s each on 16 vCPUs (AMD EPYC, Intel Xeon).", "r²SCAN+rVV10 single point of a slab in our DFT code, 4 runs (64 to 112 atoms): 53 to 154 s each on 8 vCPUs (AMD EPYC, Intel Xeon).", "potentials and band edges of a bulk crystal in our DFT code, in r²SCAN+rVV10, 2 runs (4 to 8 atoms): 5 to 7 s each on 16 vCPUs (AMD EPYC).", "r²SCAN+rVV10 relaxation of a slab in our DFT code, 2 runs (176 atoms): 368 to 371 s each on 32 vCPUs (Intel Xeon).", "r²SCAN+rVV10 relaxation of a slab in our DFT code, 2 runs (64 atoms): 86 to 169 s each on 16 vCPUs (Intel Xeon).", "energies of bare slabs, with their faces cut and relaxed, in the learned potential PET-MAD with D3, 2 runs (64 atoms): 22 to 24 s each on 4 vCPUs (Intel Xeon).", "HSE06 band edges of InGa₃N₄, at listed points and over the zone, in our DFT code (8 atoms): 11 s on 16 vCPUs (Intel Xeon).", "HSE06 band edges of Ga₂AsP, at listed points and over the zone, in our DFT code (4 atoms): 11 s on 16 vCPUs (Intel Xeon)."]}